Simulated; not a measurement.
{"series": "Paramagnetic pairs with Al on a site of Si in hafnon, HfSiO₄, at the charge 0", "what_changes": "its partner (a small v is a vacancy)", "about": "These values are gathered from the members' own records, and the series may have further members that aren't given here. A pair of members is compared in the methods that have both. The methods disagree on it if two put it in opposite orders, each by more than any stated margin, and it's otherwise too close to tell if one is within that margin. Signs are counted likewise. A percentage is null where the mean size is within the margin. Agreement between methods doesn't show that they're right.", "quantities": [{"quantity": "the principal hyperfine coupling of ¹⁷⁷Hf, for the shell and along the axis where it's largest in HSE06, in MHz", "methods_and_checks": ["These are calculated by DFT in VASP, in HSE06, a dielectric-dependent PBE0, r²SCAN and PBEsol, all at HSE06's static structure, with no spin–orbit coupling. Even in the hybrids, a small isotropic part can be off by tens of per cent or more for that reason, as each record's tests on radicals show. Each cell has one k-point. For the same spin density a coupling goes as 1/S. Against measured couplings, HSE06's median error in size was 7% for nuclei other than transition-metal guests' own, which passed our check, and 39% for those, which missed it: d³ and d⁵ ions were too small, and the d⁷ and d⁸ ions of Co, Ni and Cu too large."], "members": [{"member": "Si_Hf, S = 1/2", "note": "perhaps not the lowest state", "HSE06": -9.41, "DD-PBE0": -9.46, "r²SCAN": -10.5, "PBEsol": -8.74}, {"member": "Ti_Hf, S = 1/2", "HSE06": -9.31, "DD-PBE0": -9.26, "r²SCAN": -9.14, "PBEsol": -7.6}, {"member": "v_O, S = 1/2", "HSE06": 94.2, "DD-PBE0": 94.8, "r²SCAN": 94.1, "PBEsol": 100.0}], "agreement": {"margin": 1.0, "all methods": {"on_each_member's_sign": {"agree": 3, "disagree": 0}, "on_each_pair's_order": {"agree": 2, "disagree": 0, "too_close_to_tell": 1}}, "DD-PBE0 against HSE06": {"on_each_member's_sign": {"agree": 3, "disagree": 0}, "on_each_pair's_order": {"agree": 2, "disagree": 0, "too_close_to_tell": 1}, "mean_difference": 0.2, "mean_absolute_difference_as_percent_of_the_mean_size": 0.6, "mean_absolute_difference_in_changes_between_members_as_percent_of_their_mean_size": 0.6}, "r²SCAN against HSE06": {"on_each_member's_sign": {"agree": 3, "disagree": 0}, "on_each_pair's_order": {"agree": 2, "disagree": 0, "too_close_to_tell": 1}, "mean_difference": -0.34, "mean_absolute_difference_as_percent_of_the_mean_size": 1.2, "mean_absolute_difference_in_changes_between_members_as_percent_of_their_mean_size": 1.2}, "PBEsol against HSE06": {"on_each_member's_sign": {"agree": 3, "disagree": 0}, "on_each_pair's_order": {"agree": 2, "disagree": 0, "too_close_to_tell": 1}, "mean_difference": 2.73, "mean_absolute_difference_as_percent_of_the_mean_size": 7.2, "mean_absolute_difference_in_changes_between_members_as_percent_of_their_mean_size": 5.0}}}, {"quantity": "the principal hyperfine coupling of ¹⁷O, for the shell and along the axis where it's largest in HSE06, in MHz", "methods_and_checks": ["These are calculated by DFT in VASP, in HSE06, a dielectric-dependent PBE0, r²SCAN and PBEsol, all at HSE06's static structure, with no spin–orbit coupling. Even in the hybrids, a small isotropic part can be off by tens of per cent or more for that reason, as each record's tests on radicals show. Each cell has one k-point. For the same spin density a coupling goes as 1/S. Against measured couplings, HSE06's median error in size was 7% for nuclei other than transition-metal guests' own, which passed our check, and 39% for those, which missed it: d³ and d⁵ ions were too small, and the d⁷ and d⁸ ions of Co, Ni and Cu too large."], "members": [{"member": "Si_Hf, S = 1/2", "note": "perhaps not the lowest state", "HSE06": -255.0, "DD-PBE0": -258.0, "r²SCAN": -267.0, "PBEsol": -201.0}, {"member": "Ti_Hf, S = 1/2", "HSE06": -308.0, "DD-PBE0": -313.0, "r²SCAN": -314.0, "PBEsol": -175.0}, {"member": "v_O, S = 1/2", "HSE06": -51.7, "DD-PBE0": -52.0, "r²SCAN": -54.9, "PBEsol": -47.7}], "agreement": {"margin": 1.0, "all methods": {"on_each_member's_sign": {"agree": 3, "disagree": 0}, "on_each_pair's_order": {"agree": 2, "disagree": 1}}, "DD-PBE0 against HSE06": {"on_each_member's_sign": {"agree": 3, "disagree": 0}, "on_each_pair's_order": {"agree": 3, "disagree": 0}, "mean_difference": -2.77, "mean_absolute_difference_as_percent_of_the_mean_size": 1.4, "mean_absolute_difference_in_changes_between_members_as_percent_of_their_mean_size": 1.8}, "r²SCAN against HSE06": {"on_each_member's_sign": {"agree": 3, "disagree": 0}, "on_each_pair's_order": {"agree": 3, "disagree": 0}, "mean_difference": -7.07, "mean_absolute_difference_as_percent_of_the_mean_size": 3.4, "mean_absolute_difference_in_changes_between_members_as_percent_of_their_mean_size": 3.4}, "PBEsol against HSE06": {"on_each_member's_sign": {"agree": 3, "disagree": 0}, "on_each_pair's_order": {"agree": 2, "disagree": 1}, "mean_difference": 63.7, "mean_absolute_difference_as_percent_of_the_mean_size": 31.1, "mean_absolute_difference_in_changes_between_members_as_percent_of_their_mean_size": 50.3}}}, {"quantity": "the principal hyperfine coupling of ²⁹Si, for the shell and along the axis where it's largest in HSE06, in MHz", "methods_and_checks": ["These are calculated by DFT in VASP, in HSE06, a dielectric-dependent PBE0, r²SCAN and PBEsol, all at HSE06's static structure, with no spin–orbit coupling. Even in the hybrids, a small isotropic part can be off by tens of per cent or more for that reason, as each record's tests on radicals show. Each cell has one k-point. For the same spin density a coupling goes as 1/S. Against measured couplings, HSE06's median error in size was 7% for nuclei other than transition-metal guests' own, which passed our check, and 39% for those, which missed it: d³ and d⁵ ions were too small, and the d⁷ and d⁸ ions of Co, Ni and Cu too large."], "members": [{"member": "Si_Hf, S = 1/2", "note": "perhaps not the lowest state", "HSE06": 21.0, "DD-PBE0": 21.3, "r²SCAN": 21.4, "PBEsol": 18.6}, {"member": "Ti_Hf, S = 1/2", "HSE06": 2.59, "DD-PBE0": 2.47, "r²SCAN": 4.14, "PBEsol": 4.62}, {"member": "v_O, S = 1/2", "HSE06": -19.0, "DD-PBE0": -18.9, "r²SCAN": -20.2, "PBEsol": -21.4}], "agreement": {"margin": 1.0, "all methods": {"on_each_member's_sign": {"agree": 3, "disagree": 0}, "on_each_pair's_order": {"agree": 3, "disagree": 0}}, "DD-PBE0 against HSE06": {"on_each_member's_sign": {"agree": 3, "disagree": 0}, "on_each_pair's_order": {"agree": 3, "disagree": 0}, "mean_difference": 0.0933, "mean_absolute_difference_as_percent_of_the_mean_size": 1.2, "mean_absolute_difference_in_changes_between_members_as_percent_of_their_mean_size": 1.1}, "r²SCAN against HSE06": {"on_each_member's_sign": {"agree": 3, "disagree": 0}, "on_each_pair's_order": {"agree": 3, "disagree": 0}, "mean_difference": 0.25, "mean_absolute_difference_as_percent_of_the_mean_size": 7.4, "mean_absolute_difference_in_changes_between_members_as_percent_of_their_mean_size": 6.9}, "PBEsol against HSE06": {"on_each_member's_sign": {"agree": 3, "disagree": 0}, "on_each_pair's_order": {"agree": 3, "disagree": 0}, "mean_difference": -0.923, "mean_absolute_difference_as_percent_of_the_mean_size": 16.0, "mean_absolute_difference_in_changes_between_members_as_percent_of_their_mean_size": 11.1}}}]}